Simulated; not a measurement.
{"reaction": "Hf(CH3O)4 + Si2H6 → Hf(CH3O)3(SiH3) + SiH3OCH3", "what": "Silylation in the gas: CH3O on Hf changes places with SiH3 on the Si of Si2H6.", "about": "One reaction of two uncharged molecules in the gas. The first is a precursor for atomic layer or chemical vapour deposition, a fragment of one or the product of its earlier exchanges, and the other a co-reactant, etchant, by-product or radical that it may meet. Such reactions run where doses overlap, and are only analogues of those on a surface. The reaction was listed by rule, so the same pair may react faster in another way, and its molecules may never have been made. Each is taken as a monomer, though some, such as BH3 and many of Al's, dimerise. Formulas show which atoms are joined, and no multiple bonds.", "method": {"program": "PySCF 2.15.1, in Gaussian basis sets with density fitting. Elements beyond Kr have scalar-relativistic core potentials, and lighter ones no relativity.", "search": "The learned potential OrbMol-v2 searched each molecule's shapes, conformers and spins. It sought the path from random guesses with the bonds half made, and by drawing the free molecules together, and followed each saddle down on both sides. Isomers of one complex are taken to interconvert freely.", "structures": "The lowest few forms of each molecule and the lowest path's saddles were relaxed in ωB97X-D3(BJ), in def2-TZVP with def2-SVP on C and H. So were that path's intermediates, and the reactants' complex and the deepest one where the potential binds them by over 34 kJ/mol, in one whole spin. That functional also gave the harmonic vibrations (by finite differences), the dipoles, the Mayer bond orders and the Hirshfeld charges, whose free atoms are spherical, spin-restricted Hartree–Fock ones.", "energies": "Single points on those structures in def2-TZVPD, with no counterpoise correction. ωB97M-V is the main method, and each molecule has the spin that is lowest in it. Open shells are unrestricted, and so is a singlet saddle, pair's complex or molecule with a partly filled d shell, where ωB97X-D3(BJ) finds that lower. Those states were tested for stability only in that functional, from which the others start. The d⁰ molecules of Cr, Ru and Os were tested too, unless a doubt says otherwise, but are taken as open shells only where all four functionals prefer that by 8 kJ/mol or more, since exact exchange favours it. Other singlet molecules are restricted and untested. r²SCAN has no exact exchange, and usually puts barriers too low. Spin–orbit coupling is left out, but for the levels of free O, OH and halogen atoms, which are from separate first-order PBE0 runs in our DFT code.", "CCSD(T)": "On restricted Hartree–Fock orbitals with a frozen core, in def2-TZVPP, plus MP2's change on going to def2-QZVPP. It isn't extrapolated to a complete basis. Transition metals' outer s and p shells, and the d shells of Ga to Br and In to I, are correlated in these valence bases with no counterpoise correction, which overbinds their saddles and complexes (by up to 26 kJ/mol, or 39%, in a few tests in MP2).", "thermal_terms": "Ideal gases at 1 bar, of rigid rotors with unscaled harmonic vibrations, each in one conformer. The entropy of modes under about 100 cm⁻¹ is damped by Grimme's formula. All the methods share these terms.", "rates": "Transition-state theory from the free reactants over each saddle, with Eckart's tunnelling. That is in series with their meeting, as hard spheres 5 Å across, and with the products' parting, by detailed balance with such a meeting (or for a single product, with its falling apart at kT/h). They're forward rates, in the limit of high pressure, with any complex in a steady state. An error of 10 kJ/mol changes one eightfold at 300 °C. The shared entropies' error can be tenfold too, and isn't in the spread."}, "known_errors": ["Against measurements on small molecules, ωB97M-V missed three of our five marks. Its reaction enthalpies are off by 7 kJ/mol on average (8%) in 27 cases with no transition metal, which passed, and by 20 (24%) in 14 with one, which missed. Its 16 rates of abstraction are off threefold on average, which passed. Its 12 other rates are off twentyfold, and their changes between like cases by 106%, which missed. The worst are its only two of transition metals: Ti(NMe2)4 with NH3 is ten million times too slow, for no known reason, and Fe(CO)4 with H2, which changes spin, 20,000 times too fast. Its 20 activation energies are off by 7 kJ/mol (42%), which missed. In that order CCSD(T), which lacks that Ti case, is off by 6%, 16%, elevenfold, eightfold and 21%. Four more cases have no calculated rate. Nearly all the rates are of silanes and germanes, and none is of Mo, W, Ru, Rh or Ir, nor of an exchange between centres, a silylation, an addition to an oxo or a transfer of O.", "In 47 random cases with a rate, most of them small, a separate search from other random starts gave one over ten times higher in 1 (2%), by 300,000 times, and over ten times lower in 2.", "DFT refines only the potential's lowest saddle for a stage, unless that fails. "], "molecules": {"Hf(CH3O)4": {"spin": "singlet", "reacting_bonds": ["Hf–O 1.93 Å, order 0.98"], "charges_e": ["Hf +0.88"], "dipole_D": 0.02, "symmetry_number": 12}, "Si2H6": {"spin": "singlet", "reacting_bonds": ["Si–Si 2.33 Å, order 0.95"], "charges_e": ["Si +0.20"], "dipole_D": 0.0, "symmetry_number": 6}, "Hf(CH3O)3(SiH3)": {"spin": "singlet", "reacting_bonds": ["Hf–Si 2.73 Å, order 0.85"], "charges_e": ["Hf +0.76"], "dipole_D": 4.14, "symmetry_number": 3}, "SiH3OCH3": {"spin": "singlet", "reacting_bonds": ["Si–O 1.65 Å, order 1.13"], "charges_e": ["Si +0.38"], "dipole_D": 1.22, "symmetry_number": 1}}, "reaction_enthalpy_at_298_K_kJ_mol": {"ωB97M-V": 65.7, "PW6B95-D3(BJ)": 69.6, "PBE0-D3(BJ)": 71.3, "r²SCAN-D4": 72.4, "CCSD(T)": 68.3, "range": "6.7 kJ/mol, 10% of their mean size", "signs": "agree"}, "of_which_zero_point_kJ_mol": 3.4, "reaction_entropy_at_298_K_J_mol_K": 23.5, "ωB97M-V_reaction_free_energy_at_1_bar_kJ_mol": {"100 °C": 56.4, "200 °C": 53.4, "300 °C": 50.3, "400 °C": 47.2}, "paths": [{"whole_spin": "singlet", "tries": 248, "path": "The lowest found. A lower one may exist.", "stages": [{"saddle_between": "the reactants' complex and the products' complex, by descents on the potential, whose saddle is like this one", "imaginary_mode_cm-1": "172i", "enthalpy_over_the_free_reactants_at_298_K_kJ_mol": {"ωB97M-V": 76.5, "PW6B95-D3(BJ)": 70.1, "PBE0-D3(BJ)": 73.2, "r²SCAN-D4": 71.5, "range": "6.4 kJ/mol, 9% of their mean size", "signs": "agree"}, "of_which_zero_point_kJ_mol": 9.7, "entropy_at_298_K_J_mol_K": -183.5, "parting": ["Hf–O 2.23 Å, order 0.38", "Si–Si 2.58 Å, order 0.65"], "forming": ["Hf–Si 2.82 Å, order 0.36", "Si–O 1.77 Å, order 0.76"], "other_bonds_between_the_two": ["Hf–Si 2.86 Å, order 0.23"], "charge_on_the_first_reactants_atoms_e": 0.06, "structure_Å": "Hf 0.00 0.00 0.00; C 1.92 -2.25 -1.28; H 2.48 -1.47 -1.82; H 1.96 -3.19 -1.83; H 2.36 -2.38 -0.28; O 0.55 -1.86 -1.09; C -2.42 2.24 -0.06; H -3.29 1.71 0.36; H -2.64 2.49 -1.11; H -2.28 3.18 0.50; O -1.27 1.45 0.02; C 2.25 1.79 -1.43; H 1.72 2.76 -1.37; H 2.25 1.47 -2.49; H 3.30 1.95 -1.12; O 1.65 0.83 -0.61; C 0.15 -0.84 3.16; H 0.36 0.08 3.73; H 0.83 -1.63 3.51; H -0.89 -1.15 3.36; O 0.34 -0.62 1.79; Si -2.35 -1.39 -0.69; H -2.34 -1.08 0.79; H -2.68 -2.84 -0.76; H -3.47 -0.62 -1.28; Si -0.47 -1.38 -2.45; H -1.74 -1.78 -3.16; H 0.52 -1.90 -3.46; H -0.32 0.12 -2.52"}], "lowest_complexes_found": [{"what": "the products' complex", "enthalpy_over_the_free_reactants_at_298_K_kJ_mol": {"ωB97M-V": -1.5, "PW6B95-D3(BJ)": 5.9, "PBE0-D3(BJ)": 10.3, "r²SCAN-D4": 9.5, "range": "11.8 kJ/mol, of values near zero", "signs": "too near zero to tell"}, "entropy_at_298_K_J_mol_K": -168.1, "parting": ["Hf–O 2.21 Å, order 0.36", "Si–Si 4.67 Å, order 0.00"], "forming": ["Hf–Si 2.73 Å, order 0.89", "Si–O 1.75 Å, order 0.76"], "other_bonds_between_the_two": ["O–Si 1.99 Å, order 0.47"], "charge_on_the_first_reactants_atoms_e": 0.21}]}], "rates": {"°C": [100, 200, 300, 400], "log10_rate_constant_cm3_per_molecule_and_s": {"ωB97M-V": [-26.6, -24.1, -22.4, -21.1], "PW6B95-D3(BJ)": [-25.7, -23.4, -21.8, -20.6], "PBE0-D3(BJ)": [-26.2, -23.7, -22.1, -20.9], "r²SCAN-D4": [-25.9, -23.5, -21.9, -20.7], "range": [0.9, 0.7, 0.6, 0.5]}, "ωB97M-V_log10_chance_per_collision": [-17.1, -14.6, -12.9, -11.7], "ωB97M-V_limited_at_300_°C_by": "a saddle", "ωB97M-V_tunnelling_factor_at_the_highest_saddle": [1.0, 1.0, 1.0, 1.0]}, "run_times": ["search over shapes, conformers and spins, with the learned potential OrbMol-v2, 4 runs (8 to 21 atoms): 16 to 63 s each on 4 vCPUs (AMD EPYC, Intel Xeon).", "ωB97X-D3(BJ) relaxations and vibrations, and single points in four functionals, in PySCF, 2 runs (20 to 21 atoms): 1,110 to 1,650 s each on 8 vCPUs (AMD EPYC).", "ωB97X-D3(BJ) relaxations and vibrations, and single points in four functionals, in PySCF, 2 runs (8 to 9 atoms): 60 to 119 s each on 4 vCPUs (AMD EPYC, Intel Xeon).", "search for a reaction's path, with the learned potential OrbMol-v2, 2 runs (29 atoms): 2,075 to 2,128 s each on 16 vCPUs (AMD EPYC).", "ωB97X-D3(BJ) saddle search and vibrations, and single points in four functionals, in PySCF (29 atoms): 6,475 s on 16 vCPUs (Intel Xeon).", "ωB97X-D3(BJ) relaxation of a complex, its vibrations, and single points in four functionals, in PySCF (29 atoms): 4,131 s on 16 vCPUs (AMD EPYC).", "CCSD(T) in a triple-zeta basis, and MP2 in that and a quadruple-zeta one, in PySCF, 2 runs (20 to 21 atoms): 6,126 to 6,277 s each on 32 vCPUs (AMD EPYC).", "CCSD(T) in a triple-zeta basis, and MP2 in that and a quadruple-zeta one, in PySCF, 2 runs (8 to 9 atoms): 59 to 110 s each on 4 vCPUs (AMD EPYC, Intel Xeon)."]}